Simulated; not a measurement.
{"title": "Ordered monolayers of R–SH (R = benzyl) on bare anatase TiO₂(101)", "method": "Plane-wave PAW DFT in VASP 6.6.1, at 0 K with no vibrations. rev-vdW-DF2 relaxed the structures, and r²SCAN+rVV10, optB88-vdW and BEEF-vdW are single points on those. The three vdW-DFs use VASP's recommended PAW datasets at 500 eV, and r²SCAN+rVV10 harder ones at 600 eV. The single points have real-space projectors, a dipole correction and on a metal a finer mesh of k-points than the relaxations. Smearing is Gaussian, of 0.15 eV on a metal and otherwise 0.03, and energies are extrapolated to none. At each density, rigid molecules with extended chains were packed from random starts, the learned potential PET-MAD-S with D3 relaxed and varied the best of those, and DFT relaxed the lowest few. The free molecule is the lowest of up to four conformers, with its chain extended. A second search on the potential began from the lowest arrangements of the heads and their protons that it had found with ethyl tails.", "known_errors": "This kind of calculation missed our marks against measured monolayers, each of which was compared at its measured density, or else at the one with the lowest energy per molecule. For 33 layers the change of work function was off by 0.5 to 0.6 eV (69 to 87%, by the functional), mostly too negative, which is about as poor as guessing one value. Only 8 of those were measured from a clean face, and there rev-vdW-DF2 was off by 0.4 eV (56%). The tilts of 22 were off by 23° (109%), mostly too large. The thicknesses of 13 were off by 18%, and the densities of 18 by 19%, both mostly too small. The energies are unchecked. A second, harder search of 55 random layers found a packing over 0.1 eV lower for 3 of them, by up to 0.3 eV (16%). It moved their changes of work function, which depend strongly on the packing, by about 0.14 eV (12%) on average, and by up to 1.6 eV. Finer k-points moved 16 layers' energies by at most 0.02 eV (0.3% on average). The layer is a perfect crystal with at most three molecules in its cell, on a flat face. So small a cell can space the heads unevenly, which overstates a layer's crowding. A real layer has disordered chains, domains and pinholes, and may rebuild the face, as thiolates do on Cu, Ag and Au by binding adatoms. The search started from the stated form of the head, with acidic protons free to move, so another form may be lower. No barrier to forming the layer, or to its falling apart, was calculated. The energies leave out the entropy that a gas loses on binding, and any solvent, so they don't by themselves say which density forms. ", "face": {"name": "bare anatase TiO₂(101)", "made": "The slab was cut from the bulk crystal, with 4 corrugated layers, of which the lowest is held. Its back is bare and relaxed. It keeps the lattice constants of r²SCAN+rVV10, and was relaxed again in each layer's own cell."}, "molecule": {"formula": "C₇H₈S", "smiles": "SCc1ccccc1", "R": "benzyl"}, "equation": "R–SH → RS* + H*", "notation": "* marks what is on the face, and a negative energy is downhill from the clean face and the gas. The H* is on one of the face's anions. A tilt is from the face's normal, and the thickness runs from the clean face's highest atom to each molecule's highest, both other than H, and is averaged over the cell's molecules. The change of work function is that of the vacuum level over the face, against that under the slab. It leaves out band bending.", "layers": [{"molecules_per_nm²": 5.17, "area_per_molecule_Å²": 19.3, "molecules_in_the_cell": 2, "k_points": "3×3", "energy_of_the_equation_per_molecule_eV": {"rev-vdW-DF2": -0.93, "r²SCAN+rVV10": -1.1, "optB88-vdW": -1.17, "BEEF-vdW": -0.37}, "energy_per_area_in_rev-vdW-DF2_eV_per_nm²": -4.8, "change_of_work_function_eV": {"rev-vdW-DF2": -1.22, "r²SCAN+rVV10": -1.18, "optB88-vdW": -1.23, "BEEF-vdW": -1.19}, "tilt_of_each_tail_degrees": [14, 13], "thickness_Å": 6.9, "each_molecule's_bonds_to_the_face_Å": ["S–Ti 2.46", "S–Ti 2.74"], "packings_relaxed_with_the_potential": 439, "DFT's_other_packings_above_it_eV_per_molecule": [0.02, 0.13, 0.14], "notes_on_the_results": {"doubts": ["Protons moved as it relaxed. In each cell the molecules have given 1 to the face, where by the equation they give 2. The values are of the relaxed structure."]}}, {"molecules_per_nm²": 3.45, "area_per_molecule_Å²": 29.0, "molecules_in_the_cell": 2, "k_points": "2×2", "energy_of_the_equation_per_molecule_eV": {"rev-vdW-DF2": -1.15, "r²SCAN+rVV10": -1.27, "optB88-vdW": -1.4, "BEEF-vdW": -0.77}, "energy_per_area_in_rev-vdW-DF2_eV_per_nm²": -4.0, "change_of_work_function_eV": {"rev-vdW-DF2": -1.49, "r²SCAN+rVV10": -1.52, "optB88-vdW": -1.5, "BEEF-vdW": -1.48}, "tilt_of_each_tail_degrees": [68, 23], "thickness_Å": 5.7, "each_molecule's_bonds_to_the_face_Å": ["S–Ti 2.76", "S–Ti 2.79"], "packings_relaxed_with_the_potential": 406, "DFT's_other_packings_above_it_eV_per_molecule": [0.0, 0.22], "doubts": ["Some of these results are doubtful; see the notes after them."], "notes_on_the_results": {"doubts": ["Protons moved as it relaxed. In each cell the molecules have given none to the face, where by the equation they give 2. The values are of the relaxed structure."]}}, {"molecules_per_nm²": 2.58, "area_per_molecule_Å²": 38.7, "molecules_in_the_cell": 1, "k_points": "3×3", "energy_of_the_equation_per_molecule_eV": {"rev-vdW-DF2": -1.18, "r²SCAN+rVV10": -1.3, "optB88-vdW": -1.44, "BEEF-vdW": -0.84}, "energy_per_area_in_rev-vdW-DF2_eV_per_nm²": -3.1, "change_of_work_function_eV": {"rev-vdW-DF2": -1.15, "r²SCAN+rVV10": -1.16, "optB88-vdW": -1.16, "BEEF-vdW": -1.14}, "tilt_of_each_tail_degrees": [71], "thickness_Å": 4.3, "each_molecule's_bonds_to_the_face_Å": ["S–Ti 2.73"], "packings_relaxed_with_the_potential": 182, "DFT's_other_packings_above_it_eV_per_molecule": [0.05, 0.24], "doubts": ["Some of these results are doubtful; see the notes after them."], "notes_on_the_results": {"doubts": ["Protons moved as it relaxed. In each cell the molecules have given none to the face, where by the equation they give 1. The values are of the relaxed structure."]}}], "between_the_densities": {"molecules_per_nm²_with_the_lowest_energy_per_molecule": {"rev-vdW-DF2": 2.58, "r²SCAN+rVV10": 2.58, "optB88-vdW": 2.58, "BEEF-vdW": 2.58}, "one_density_is_within_0.05_eV_of_the_lowest_in_every_method": true, "energy_of_each_added_molecule_eV": {"from 2.58 to 3.45 per nm²": {"rev-vdW-DF2": -1.1, "r²SCAN+rVV10": -1.2, "optB88-vdW": -1.3, "BEEF-vdW": -0.5}, "from 3.45 to 5.17 per nm²": {"rev-vdW-DF2": -0.5, "r²SCAN+rVV10": -0.7, "optB88-vdW": -0.7, "BEEF-vdW": 0.4}}, "note": "An added molecule's energy is a small difference between two layers, which magnifies their errors several times."}, "structure_of_one_layer": {"molecules_per_nm²": 5.17, "cell_Å": [[1.888, 5.124, 0.0], [-7.55, 0.0, 0.0], [0.0, 0.0, 36.0]], "atoms_Å": ["O -3.78 1.53 1.00 held", "Ti -3.78 3.12 1.88 held", "O -5.66 3.63 1.66 held", "O -3.78 5.08 2.40 held", "Ti -3.78 0.34 2.41 held", "O -3.78 2.17 3.38 held", "O -5.66 5.03 4.48", "Ti 0.00 1.65 5.32", "O -5.66 2.07 5.39", "O 0.00 3.57 5.99", "Ti -5.66 3.93 6.07", "O 0.01 0.63 6.89", "O -5.65 3.55 8.05", "Ti 0.01 0.22 8.81", "O -5.66 0.62 8.94", "O 0.01 2.11 9.52", "Ti -5.66 2.46 9.68", "O -5.64 4.32 10.43", "O -5.70 2.13 11.63", "Ti -5.67 3.95 12.31", "O 0.02 4.28 12.48", "O 0.00 0.67 13.17", "Ti -5.63 1.00 13.27", "O -5.55 2.87 14.01", "O -0.00 1.53 1.00 held", "Ti -0.00 3.12 1.88 held", "O -1.89 3.63 1.66 held", "O -0.00 5.08 2.40 held", "Ti -0.00 0.34 2.41 held", "O -0.00 2.17 3.38 held", "O -1.89 5.04 4.48", "Ti -3.77 1.65 5.33", "O -1.88 2.07 5.40", "O -3.77 3.57 5.98", "Ti -1.89 3.94 6.06", "O -3.78 0.63 6.89", "O -1.89 3.55 8.03", "Ti -3.77 0.22 8.85", "O -1.88 0.61 8.92", "O -3.77 2.09 9.55", "Ti -1.88 2.49 9.62", "O -1.87 4.29 10.42", "O -1.87 2.08 11.56", "Ti -1.85 3.90 12.41", "O -3.76 4.35 12.47", "O -3.74 0.66 13.14", "Ti -1.86 1.14 13.17", "O -1.88 2.81 13.94", "S -5.64 0.05 15.54", "C -6.45 1.37 16.52", "C -6.69 1.02 17.97", "C -6.82 2.08 18.88", "C -7.02 1.84 20.24", "C -7.10 0.53 20.72", "C -6.98 -0.52 19.81", "C -6.78 -0.28 18.46", "H -7.39 1.64 16.01", "H -5.82 2.27 16.47", "H -6.74 3.10 18.52", "H -7.09 2.68 20.94", "H -7.25 0.33 21.78", "H -7.04 -1.55 20.17", "H -6.67 -1.12 17.76", "S -7.62 5.19 15.69", "C -8.27 6.57 16.69", "C -8.49 6.26 18.16", "C -8.60 4.96 18.66", "C -8.80 4.74 20.02", "C -8.92 5.81 20.91", "C -8.84 7.11 20.41", "C -8.63 7.33 19.05", "H -9.20 6.89 16.20", "H -7.55 7.39 16.57", "H -8.50 4.11 17.98", "H -8.86 3.72 20.39", "H -9.08 5.63 21.97", "H -8.93 7.96 21.09", "H -8.56 8.35 18.67", "H -1.28 4.58 15.52", "H -5.07 3.35 14.73"]}, "run_times": ["rev-vdW-DF2 relaxation of a molecule in VASP, with the learned potential PET-MAD-S choosing the steps, 2 runs (16 atoms): 227 to 473 s each on 32 vCPUs (AMD EPYC).", "single points of a molecule in VASP, in rev-vdW-DF2, optB88-vdW, BEEF-vdW (16 atoms): 255 s on 32 vCPUs (AMD EPYC).", "single points of a molecule in VASP, in r²SCAN+rVV10 (16 atoms): 181 s on 32 vCPUs (AMD EPYC).", "search over packings with the learned potential PET-MAD-S and D3, 12 runs (66 to 104 atoms): 454 to 1,286 s each on 32 vCPUs (AMD EPYC, Intel Xeon).", "rev-vdW-DF2 relaxation in VASP, with the learned potential PET-MAD-S choosing the steps, 13 runs (64 to 104 atoms): 496 to 813 s each on 32 vCPUs (AMD EPYC, Intel Xeon).", "rev-vdW-DF2 relaxation in VASP, with the learned potential PET-MAD-S choosing the steps, 3 runs (48 atoms): 409 to 691 s each on 16 vCPUs (AMD EPYC, Intel Xeon).", "single points in VASP, in rev-vdW-DF2, optB88-vdW, BEEF-vdW, 4 runs (64 to 104 atoms): 420 to 839 s each on 32 vCPUs (AMD EPYC, Intel Xeon).", "single points in VASP, in r²SCAN+rVV10, 5 runs (48 to 104 atoms): 632 to 1,293 s each on 32 vCPUs (AMD EPYC).", "single points in VASP, in rev-vdW-DF2, with spin, 3 runs (64 to 104 atoms): 311 to 424 s each on 32 vCPUs (AMD EPYC, Intel Xeon).", "single points in VASP, in rev-vdW-DF2, optB88-vdW, BEEF-vdW (48 atoms): 740 s on 16 vCPUs (AMD EPYC).", "search over packings with the learned potential PET-MAD-S and D3, 6 runs (57 to 64 atoms): 219 to 477 s each on 16 vCPUs (AMD EPYC, Intel Xeon)."]}